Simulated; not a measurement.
{"formula": "Ba2GdPaO6", "space_group": "C2/m", "property": "Bader charges", "method": {"name": "r²SCAN, with Bader's analysis of the density", "program": "our DFT code", "known_error": "In our tests on over 100 crystals, our DFT code's and VASP's mean charges of an element differed by 0.01 e in the median, and by about 0.3 e at most, in perchlorates, where our DFT code's match a calculation with all the electrons."}, "notes": ["A Bader charge is not an oxidation state: in a salt it's usually smaller, and in an alloy it also counts how the atoms share the space.", "Our own script averages the atoms' charges, and gives any maximum of the density on a bond between two like atoms of a non-metal or metalloid to those atoms.", "The values leave out spin–orbit coupling.", "The remaining notes are on the crystal's structure and ground state.", "Few compounds of Pa have been made, so a missing competing phase is likelier than usual.", "The gap in r²SCAN is typically 20 to 30% too narrow, by our tests.", "With spin–orbit coupling a gap in r²SCAN is usually too narrow, so it needn't be nearer the real one than the gap without.", "r²SCAN can choose the wrong magnetic order, or give one to a crystal that really has none."], "caution": "The crystal's structure or ground state is in some doubt; see the notes after the results.", "structure": {"cell": {"a": 10.756, "b": 6.213, "c": 6.263, "beta": 125.56}, "sites": [["Ba", "4i", 0.25, 0, 0.7404], ["Gd", "2a", 0, 0, 0], ["Pa", "2d", 0, 0.5, 0.5], ["O", "4i", 0.2576, 0, 0.1749], ["O", "8j", 0.0462, 0.256, 0.3033]], "relaxed_in": "r²SCAN", "starting_structure": "a guess, made by putting other elements into another crystal's structure, and relaxing or resizing it with learned potentials"}, "values": {"mean_charges_e": {"Ba": 1.57, "Gd": 2.13, "Pa": 2.89, "O": -1.36}, "mean_basin_volumes_Å3": {"Ba": 24.2, "Gd": 14.4, "Pa": 15.4, "O": 15.3}}, "ground_state": {"method": "r²SCAN", "program": "our DFT code", "energy_above_hull_meV_per_atom": 0, "magnetic_order": "ferromagnetic", "kind_of_order_is_decided_in_this_method": false}, "notes_on_the_results": {"notes": ["The remaining notes are on the crystal's structure and ground state.", "Learned potentials relaxed some other structures of this formula and put them higher, and DFT didn't calculate them, so one may still be lower.", "The magnetic order is undecided, since the lowest states are too close to rank with confidence.", "The gap depends on the order: in r²SCAN and on the same k-points, another state, with opposed spins and no net moment, has a gap that is 0.07 eV wider."]}, "run_times": {"this_property": ["Our DFT code, r²SCAN single point with Bader charges (10 atoms, 6×6×6 k-mesh, spin-polarised): 31 s on 16 vCPUs (Intel Xeon)."]}}